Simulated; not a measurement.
{"formula": "NiV2Se5", "space_group": "Cmcm", "property": "plasma frequency and Fermi velocity", "method": {"name": "r²SCAN+rVV10", "program": "The DFT code and BoltzTraP2 26.3.1", "known_error": "In our tests on 28 metals, its plasma frequencies missed the measured ones by 13% in the median and were mostly too high, most of all in the magnets Fe and FeSn, at 1.7 and 2.6 times the measured."}, "notes": ["BoltzTraP2 interpolated the bands from 3692 irreducible k-points. The sums over the Fermi surface are at 300 K, without spin–orbit coupling. The plasma frequency is Drude's, unscreened. All electrons are taken to have one mean free path λ, which isn't calculated. Correlations that make electrons heavier are left out.", "These are the figures of the magnetic order that is given, and can change much with that order.", "The remaining notes are on the crystal's structure and ground state.", "Without a U, r²SCAN+rVV10 can turn an insulating sulfide or selenide with moments into a metal, as r²SCAN did GaV₄S₈ in our tests, though most such metals had no gap in HSE06 either.", "r²SCAN+rVV10 can give a metal moments that are too large, or that the real one lacks, and can choose the wrong order."], "caution": "Some of these results are doubtful; see the notes after them.", "values": {"plasma_frequency_eV": 0.99, "rms_fermi_velocity_1e5_m_per_s": 1.86, "resistivity_times_mean_free_path_1e-16_ohm_m2": 107, "lowest_plasma_frequency_eV": 0.49, "highest_plasma_frequency_eV": 1.3, "resistivity_times_mean_free_path_along_best_axis_1e-16_ohm_m2": 64.2, "resistivity_times_mean_free_path_along_worst_axis_1e-16_ohm_m2": 349}, "structure": {"cell": {"a": 3.337, "b": 12.691, "c": 15.289}, "sites": [["Ni", "4c", 0, 0.199, 0.25], ["V", "8f", 0, 0.2792, 0.6101], ["Se", "4c", 0, 0.8239, 0.25], ["Se", "8f", 0, 0.083, 0.1362], ["Se", "8f", 0, 0.349, 0.0468]], "relaxed_in": "r²SCAN+rVV10", "starting_structure": "a guess, made by putting other elements into another crystal's structure, and relaxing or resizing it with learned potentials"}, "ground_state": {"method": "r²SCAN+rVV10", "program": "dft", "energy_above_hull_meV_per_atom": 72, "magnetic_order": "antiferromagnetic"}, "notes_on_the_results": {"notes": ["The plasma frequency is 1.30 eV along a, 1.01 along b and 0.49 along c, with a root mean square of 0.99. On their own k-mesh, these sums have 0.22 states per eV and atom at the Fermi level.", "The resistivity times λ is 64.2 × 10⁻¹⁶ Ω m² along a, 105 along b and 349 along c, with a harmonic mean of 107.", "In this method it has few carriers, whose number rests on a slight overlap of the bands, so these figures are only rough."]}, "run_times": {"this_property": ["r²SCAN+rVV10 single point with band energies, 18 runs (16 atoms, 324 k-points, spin-polarised): from 64 s (bands at 91 k-points) to 3.7 min (bands at 462 k-points) on 16 vCPUs (AMD EPYC), summing to 40 min.", "BoltzTraP2, band interpolation and Boltzmann transport, 4 runs (16 atoms, 20 bands): from 4 s (214 irreducible k-points) to 11 s (1,385 irreducible k-points) on 4 vCPUs (Intel Xeon), summing to 25 s.", "BoltzTraP2, band interpolation and Boltzmann transport (16 atoms, 20 bands, 3,692 irreducible k-points): 36 s on 32 vCPUs (Intel Xeon).", "Together these used 11 vCPU-hours."]}}